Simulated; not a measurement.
{"reaction": "MoOF4 + HCl → MoOClF3 + HF", "what": "Protolysis in the gas: the Cl of HCl takes the place of F on Mo, and that leaves with its H.", "about": "One reaction of two uncharged molecules in the gas. The first is a precursor for atomic layer or chemical vapour deposition, a fragment of one or the product of its earlier exchanges, and the other a co-reactant, etchant, by-product or radical that it may meet. Such reactions run where doses overlap, and are only analogues of those on a surface. The reaction was listed by rule, so the same pair may react faster in another way, and its molecules may never have been made. Each is taken as a monomer, though some, such as BH3 and many of Al's, dimerise. Formulas show which atoms are joined, and no multiple bonds.", "method": {"program": "PySCF 2.15.1, in Gaussian basis sets with density fitting. Elements beyond Kr have scalar-relativistic core potentials, and lighter ones no relativity.", "search": "The learned potential OrbMol-v2 searched each molecule's shapes, conformers and spins. It sought the path from random guesses with the bonds half made, and by drawing the free molecules together, and followed each saddle down on both sides. Isomers of one complex are taken to interconvert freely.", "structures": "The lowest few forms of each molecule and the lowest path's saddles were relaxed in ωB97X-D3(BJ), in def2-TZVP with def2-SVP on C and H. So were that path's intermediates, and the reactants' complex and the deepest one where the potential binds them by over 34 kJ/mol, in one whole spin. That functional also gave the harmonic vibrations (by finite differences), the dipoles, the Mayer bond orders and the Hirshfeld charges, whose free atoms are spherical, spin-restricted Hartree–Fock ones.", "energies": "Single points on those structures in def2-TZVPD, with no counterpoise correction. ωB97M-V is the main method, and each molecule has the spin that is lowest in it. Open shells are unrestricted, and so is a singlet saddle, pair's complex or molecule with a partly filled d shell, where ωB97X-D3(BJ) finds that lower. Those states were tested for stability only in that functional, from which the others start. The d⁰ molecules of Cr, Ru and Os were tested too, unless a doubt says otherwise, but are taken as open shells only where all four functionals prefer that by 8 kJ/mol or more, since exact exchange favours it. Other singlet molecules are restricted and untested. r²SCAN has no exact exchange, and usually puts barriers too low. Spin–orbit coupling is left out, but for the levels of free O, OH and halogen atoms, which are from separate first-order PBE0 runs in our DFT code.", "CCSD(T)": "On restricted Hartree–Fock orbitals with a frozen core, in def2-TZVPP, plus MP2's change on going to def2-QZVPP. It isn't extrapolated to a complete basis. Transition metals' outer s and p shells, and the d shells of Ga to Br and In to I, are correlated in these valence bases with no counterpoise correction, which overbinds their saddles and complexes (by up to 26 kJ/mol, or 39%, in a few tests in MP2).", "thermal_terms": "Ideal gases at 1 bar, of rigid rotors with unscaled harmonic vibrations, each in one conformer. The entropy of modes under about 100 cm⁻¹ is damped by Grimme's formula. All the methods share these terms.", "rates": "Transition-state theory from the free reactants over each saddle, with Eckart's tunnelling. That is in series with their meeting, as hard spheres 5 Å across, and with the products' parting, by detailed balance with such a meeting (or for a single product, with its falling apart at kT/h). They're forward rates, in the limit of high pressure, with any complex in a steady state. An error of 10 kJ/mol changes one eightfold at 300 °C. The shared entropies' error can be tenfold too, and isn't in the spread."}, "known_errors": ["Against measurements on small molecules, ωB97M-V missed three of our five marks. Its reaction enthalpies are off by 7 kJ/mol on average (8%) in 27 cases with no transition metal, which passed, and by 20 (24%) in 14 with one, which missed. Its 16 rates of abstraction are off threefold on average, which passed. Its 12 other rates are off twentyfold, and their changes between like cases by 106%, which missed. The worst are its only two of transition metals: Ti(NMe2)4 with NH3 is ten million times too slow, for no known reason, and Fe(CO)4 with H2, which changes spin, 20,000 times too fast. Its 20 activation energies are off by 7 kJ/mol (42%), which missed. In that order CCSD(T), which lacks that Ti case, is off by 6%, 16%, elevenfold, eightfold and 21%. Four more cases have no calculated rate. Nearly all the rates are of silanes and germanes, and none is of Mo, W, Ru, Rh or Ir, nor of an exchange between centres, a silylation, an addition to an oxo or a transfer of O.", "In 47 random cases with a rate, most of them small, a separate search from other random starts gave one over ten times higher in 1 (2%), by 300,000 times, and over ten times lower in 2.", "DFT refines only the potential's lowest saddle for a stage, unless that fails. "], "molecules": {"MoOF4": {"spin": "singlet", "reacting_bonds": ["Mo–F 1.84 Å, order 0.90"], "charges_e": ["Mo +1.13"], "dipole_D": 0.24, "symmetry_number": 4}, "HCl": {"spin": "singlet", "reacting_bonds": ["H–Cl 1.28 Å, order 0.99"], "dipole_D": 1.26, "symmetry_number": 1}, "MoOClF3": {"spin": "singlet", "reacting_bonds": ["Mo–Cl 2.26 Å, order 1.08"], "charges_e": ["Mo +1.05"], "dipole_D": 0.51, "symmetry_number": 1}, "HF": {"spin": "singlet", "reacting_bonds": ["H–F 0.93 Å, order 0.97"], "dipole_D": 1.9, "symmetry_number": 1}}, "reaction_enthalpy_at_298_K_kJ_mol": {"ωB97M-V": 23.6, "PW6B95-D3(BJ)": 15.4, "PBE0-D3(BJ)": 14.3, "r²SCAN-D4": 22.7, "CCSD(T)": 15.1, "range": "9.3 kJ/mol, 51% of their mean size", "signs": "agree"}, "of_which_zero_point_kJ_mol": 4.0, "reaction_entropy_at_298_K_J_mol_K": 9.3, "ωB97M-V_reaction_free_energy_at_1_bar_kJ_mol": {"100 °C": 20.1, "200 °C": 19.2, "300 °C": 18.2, "400 °C": 17.3}, "paths": [{"whole_spin": "singlet", "tries": 192, "path": "The lowest found. A lower one may exist.", "stages": [{"saddle_between": "the reactants' complex and the products' complex, by descents in DFT", "imaginary_mode_cm-1": "445i", "enthalpy_over_the_free_reactants_at_298_K_kJ_mol": {"ωB97M-V": 46.2, "PW6B95-D3(BJ)": 47.1, "PBE0-D3(BJ)": 41.3, "r²SCAN-D4": 35.3, "CCSD(T)": 41.9, "range": "11.8 kJ/mol, 28% of their mean size", "signs": "agree"}, "of_which_zero_point_kJ_mol": 2.3, "entropy_at_298_K_J_mol_K": -142.2, "parting": ["Mo–F 2.10 Å, order 0.44", "H–Cl 1.59 Å, order 0.45"], "forming": ["Mo–Cl 2.61 Å, order 0.60", "H–F 1.13 Å, order 0.48"], "charge_on_the_first_reactants_atoms_e": 0.07, "structure_Å": "Mo 0.00 0.00 0.00; F -0.25 1.20 1.32; F 0.15 -0.98 -1.86; F 1.67 0.62 -0.41; F -1.78 -0.35 -0.18; O 0.44 -1.37 0.76; Cl -0.57 1.51 -2.05; H -0.16 0.00 -2.33"}], "lowest_complexes_found": [{"what": "the products' complex", "enthalpy_over_the_free_reactants_at_298_K_kJ_mol": {"ωB97M-V": -8.2, "PW6B95-D3(BJ)": -11.9, "PBE0-D3(BJ)": -10.9, "r²SCAN-D4": -9.8, "range": "3.7 kJ/mol, 36% of their mean size", "signs": "agree"}, "entropy_at_298_K_J_mol_K": -114.8, "parting": ["Mo–F 2.54 Å, order 0.19", "H–Cl 2.60 Å, order 0.03"], "forming": ["Mo–Cl 2.30 Å, order 1.01", "H–F 0.94 Å, order 0.92"], "charge_on_the_first_reactants_atoms_e": -0.03}]}], "rates": {"°C": [100, 200, 300, 400], "log10_rate_constant_cm3_per_molecule_and_s": {"ωB97M-V": [-20.2, -18.7, -17.7, -16.9], "PW6B95-D3(BJ)": [-20.4, -18.8, -17.8, -17.0], "PBE0-D3(BJ)": [-19.6, -18.2, -17.2, -16.6], "r²SCAN-D4": [-18.7, -17.5, -16.7, -16.1], "CCSD(T)": [-19.6, -18.2, -17.3, -16.6], "range": [1.7, 1.3, 1.1, 0.9]}, "ωB97M-V_log10_chance_per_collision": [-10.8, -9.4, -8.4, -7.7], "ωB97M-V_limited_at_300_°C_by": "a saddle", "ωB97M-V_tunnelling_factor_at_the_highest_saddle": [1.1, 1.1, 1.1, 1.0]}, "doubts": ["Some of these results are doubtful; see the notes after them."], "notes_on_the_results": {"doubts": ["On the potential the singlet saddle's descent towards the products stops in a strained form, about 22 kJ/mol over them. The way between the two wasn't sought, so the barrier may be higher."]}, "run_times": ["search over shapes, conformers and spins, with the learned potential OrbMol-v2, 4 runs (2 to 6 atoms): 10 to 22 s each on 4 vCPUs (AMD EPYC, Intel Xeon).", "ωB97X-D3(BJ) relaxations and vibrations, and single points in four functionals, in PySCF, 2 runs (6 atoms): 175 to 208 s each on 8 vCPUs (AMD EPYC).", "ωB97X-D3(BJ) relaxations and vibrations, and single points in four functionals, in PySCF, 2 runs (2 atoms): 8 to 10 s each on 4 vCPUs (AMD EPYC).", "search for a reaction's path, with the learned potential OrbMol-v2, 2 runs (8 atoms): 138 to 310 s each on 16 vCPUs (AMD EPYC, Intel Xeon).", "ωB97X-D3(BJ) saddle search and vibrations, and single points in four functionals, in PySCF (8 atoms): 1,127 s on 8 vCPUs (AMD EPYC).", "ωB97X-D3(BJ) relaxation of a complex, its vibrations, and single points in four functionals, in PySCF (8 atoms): 595 s on 8 vCPUs (AMD EPYC).", "CCSD(T) in a triple-zeta basis, and MP2 in that and a quadruple-zeta one, in PySCF (8 atoms): 1,138 s on 16 vCPUs (AMD EPYC).", "CCSD(T) in a triple-zeta basis, and MP2 in that and a quadruple-zeta one, in PySCF, 2 runs (6 atoms): 485 to 752 s each on 8 vCPUs (AMD EPYC).", "CCSD(T) in a triple-zeta basis, and MP2 in that and a quadruple-zeta one, in PySCF, 2 runs (2 atoms): 4 s each on 4 vCPUs (AMD EPYC)."]}